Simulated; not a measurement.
{"material": "P-43m Cu₃NbSe₄(110) on P6₃/mmc WSe₂(0001)", "family": "junctions of semiconductors and insulators", "design": {"substrate": "WSe2", "film": "Cu3NbSe4", "fit": 1}, "method": "One abrupt interface between two stoichiometric slabs in vacuum, at 0 K, with the film strained to the substrate. Indices are on the axes of each space group's standard setting. Each crystal was relaxed beforehand in r²SCAN+rVV10 in VASP. The learned potential PET-MAD ranked its faces and endings, and with D3 chose the arrangement, and but for magnetic metals and some other magnets set the film's thinning and inner displacements and each slab's far face, which DFT holds as they are. r²SCAN+rVV10 in our DFT code (PAW, 480 eV, dipole correction) relaxed up to 6 Å on each side of the interface, and the same atoms of each slab alone, for up to three pairs of endings. The values are those of the pair with the highest work of separation less the cost of its two cuts, which is the potential's less what the bare slabs gain in DFT. Band edges are those of the unstrained bulk crystals in HSE06, plus any spin–orbit shift from r²SCAN in VASP, lined up by the atoms' potentials in each slab's middle, and followed to the interface along any field there.", "check_against_measurements": {"summary": "The valence offsets were compared with published measurements on 103 pairs, whatever face was measured, and the conduction offsets on 40, many of them derived from measured gaps. They were 0.91 and 0.93 eV off (root mean square). Half of the valence offsets were within 0.38 eV, but 19 missed by over 1 eV, and the worst by 3.9 eV. Sorted afterwards, those with a face that is said to be made neutral by a partly filled plane, or with a warning of a field, did no better than predicting no change, and those with a gap of over 6 eV were about 1.2 eV off. The work and the dipole are unchecked. About a fifth of the library was added after this comparison: most of its magnets, ordered alloys and semimetals, every crystal of over 24 atoms, and those with Pr, Nd or a noble gas.", "properties": {"valence offset": {"bar": "missed, with a mean error in a change of 0.92 eV, against a bar of 0.35 and 1.76 for predicting no change", "least_change_taken_as_resolved": "0.95 eV"}, "conduction offset": {"bar": "missed, with a mean error in a change of 0.70 eV, against a bar of 0.35 and 1.42 for predicting no change", "least_change_taken_as_resolved": "0.95 eV"}}}, "warnings": ["Nothing tests how far the two crystals would react in time, or whether this interface could be grown. Other faces, endings or oxygen contents can give very different values."], "caution": "Some of these results are doubtful; see the notes after them.", "substrate": {"formula": "WSe2", "space_group": "P6_3/mmc", "lattice_lengths_A": [3.299, 3.299, 13.083], "face": "(0001)", "cells_in_the_ending": 1, "outer_planes_before_relaxing": "Se, W at 1.7 Å", "on_the_relaxed_bare_face": "each element's outermost atom lies at a depth of 0.0 Å for Se and 1.7 Å for W", "hse06_gap_eV": 1.42, "r2scan_rvv10_gap_without_spin_orbit_coupling_eV": 1.12, "spin_orbit_coupling_included": true, "bare_ionisation_energy_eV": 5.12, "bare_electron_affinity_eV": 3.7}, "film": {"formula": "Cu3NbSe4", "space_group": "P-43m", "lattice_lengths_A": [5.622, 5.622, 5.622], "face": "(110)", "cells_in_the_ending": 1, "outer_planes_before_relaxing": "CuSe, CuNbSe₂ at 2.0 Å (the cut goes through a plane of Cu₂Se₂, and leaves it partly filled, with CuSe)", "on_the_relaxed_bare_face": "each element's outermost atom lies at a depth of 0.0 Å for Se, 0.4 Å for Cu and 2.0 Å for Nb", "note": "The lattice lengths are the unstrained crystal's, and the bare levels the strained film's.", "hse06_gap_eV": 2.15, "r2scan_rvv10_gap_without_spin_orbit_coupling_eV": 1.51, "spin_orbit_coupling_included": true, "bare_ionisation_energy_eV": 5.32, "bare_electron_affinity_eV": 3.18}, "fit": "2 cells of Cu₃NbSe₄(110) on 10 of WSe₂(0001), with [001] along [1-100], in 94.3 Å² and 216 atoms; the film is strained by +3.7% and +1.6% in the plane and −1.8% along its normal", "values": {"valence_offset_eV": 0.35, "conduction_offset_eV": 1.08, "work_of_separation_J_per_m2": 0.33, "shortest_distance_across_A": 2.37, "interface_dipole_eV": 0.55, "alignment": "staggered (type II), with the lower conduction edge in WSe₂ and the higher valence edge in Cu₃NbSe₄"}, "standard_errors": {}, "definitions": {"valence_offset_eV": "The film's valence edge less the substrate's.", "conduction_offset_eV": "The film's conduction edge less the substrate's.", "work_of_separation_J_per_m2": "The energy to part the interface into two relaxed slabs, with the film still strained.", "shortest_distance_across_A": "The shortest distance between an atom of the substrate and one of the film.", "interface_dipole_eV": "How far joining raises the film's levels against the substrate's, from where a common vacuum level puts them."}, "search": ["the learned potential PET-MAD, with D3's dispersion, relaxed 32 placings, and has a work of separation of 0.41 J/m² for this one", "WSe₂ ends, before relaxing and in one cell of its face, in Se, W at 1.7 Å", "Cu₃NbSe₄ ends, before relaxing and in one cell of its face, in CuSe, CuNbSe₂ at 2.0 Å (the cut goes through a plane of Cu₂Se₂, and leaves it partly filled, with CuSe)"], "other_endings": [], "bonding": "shortest distance across 2.37 Å (Cu–Se, the film's atom first); contacts within 1.17 times their covalent radii and 0.7 Å of both atoms' shortest: Cu–Se 2.1 per nm² at 2.37–2.53 Å", "structure": {"cell_A": [[0.0, 5.715, 0.0], [-16.497, 0.0, 0.0], [0.0, 0.0, 64.0]], "symbols": "Se W Se Se W Se Se W Se Se W Se Se W Se Se W Se Se W Se Se W Se Se W Se Se W Se Se W Se Se W Se Se W Se Se W Se Se W Se Se W Se Se W Se Se W Se Se W Se Se W Se Se W Se Se W Se Se W Se Se W Se Se W Se Se W Se Se W Se Se W Se Se W Se Se W Se Se W Se Se W Se Se W Se Se W Se Se W Se Se W Se Se W Se Se W Se Se W Se Se W Se Se Cu Cu Nb Se Se Se Cu Cu Se Cu Nb Se Se Se Cu Cu Se Cu Nb Se Se Se Cu Cu Se Cu Nb Se Se Se Cu Cu Se Cu Nb Se Se Se Cu Cu Se Cu Nb Se Se Cu Se Se Cu Cu Nb Se Se Se Cu Cu Se Cu Nb Se Se Se Cu Cu Se Cu Nb Se Se Se Cu Cu Se Cu Nb Se Se Se Cu Cu Se Cu Nb Se Se Se Cu Cu Se Cu Nb Se Se Cu Se", "substrate_atoms": 120, "positions_from_the_learned_potential_A": [[-11.54, 0.95, 7.45], [-13.19, 1.9, 9.11], [-11.54, 0.95, 10.77], [-13.2, 1.9, 14.08], [-11.55, 0.95, 15.75], [-13.2, 1.9, 17.42], [-11.55, 0.95, 20.63], [-13.2, 1.9, 22.29], [-11.55, 0.95, 23.96], [-13.2, 1.91, 27.3], [-11.57, 0.96, 28.99], [-13.27, 1.92, 30.66], [-13.19, 3.8, 7.45], [-14.84, 4.76, 9.11], [-13.19, 3.8, 10.77], [-14.85, 4.76, 14.08], [-13.2, 3.81, 15.75], [-14.85, 4.76, 17.42], [-13.2, 3.81, 20.63], [-14.85, 4.76, 22.29], [-13.2, 3.81, 23.96], [-14.83, 4.78, 27.26], [-13.21, 3.82, 28.96], [-14.88, 4.77, 30.57], [-8.24, 0.95, 7.45], [-9.89, 1.9, 9.11], [-8.24, 0.95, 10.77], [-9.9, 1.9, 14.08], [-8.25, 0.95, 15.75], [-9.9, 1.9, 17.42], [-8.25, 0.95, 20.63], [-9.9, 1.9, 22.29], [-8.25, 0.95, 23.96], [-9.93, 1.91, 27.3], [-8.27, 0.96, 28.94], [-9.9, 1.92, 30.63], [-9.89, 3.8, 7.45], [-11.54, 4.76, 9.11], [-9.89, 3.8, 10.77], [-11.55, 4.76, 14.08], [-9.9, 3.81, 15.75], [-11.55, 4.76, 17.42], [-9.9, 3.81, 20.63], [-11.55, 4.76, 22.29], [-9.9, 3.81, 23.96], [-11.57, 4.79, 27.31], [-9.92, 3.81, 28.95], [-11.56, 4.76, 30.64], [-4.94, 0.95, 7.45], [-6.59, 1.9, 9.11], [-4.95, 0.95, 10.77], [-6.6, 1.9, 14.08], [-4.95, 0.95, 15.75], [-6.6, 1.9, 17.42], [-4.95, 0.95, 20.63], [-6.6, 1.9, 22.29], [-4.95, 0.95, 23.96], [-6.62, 1.91, 27.26], [-4.94, 0.96, 28.9], [-6.57, 1.93, 30.55], [-6.59, 3.8, 7.45], [-8.24, 4.76, 9.11], [-6.59, 3.8, 10.77], [-8.25, 4.76, 14.08], [-6.6, 3.81, 15.75], [-8.25, 4.76, 17.42], [-6.6, 3.81, 20.63], [-8.25, 4.76, 22.29], [-6.6, 3.81, 23.96], [-8.28, 4.78, 27.27], [-6.6, 3.84, 28.9], [-8.24, 4.75, 30.57], [-1.64, 0.95, 7.45], [-3.3, 1.9, 9.11], [-1.65, 0.95, 10.77], [-3.3, 1.9, 14.08], [-1.65, 0.95, 15.75], [-3.3, 1.9, 17.42], [-1.65, 0.95, 20.63], [-3.3, 1.9, 22.29], [-1.65, 0.95, 23.96], [-3.31, 1.93, 27.22], [-1.67, 0.97, 28.88], [-3.3, 1.93, 30.56], [-3.29, 3.8, 7.45], [-4.95, 4.76, 9.11], [-3.3, 3.8, 10.77], [-4.95, 4.76, 14.08], [-3.3, 3.81, 15.75], [-4.95, 4.76, 17.42], [-3.3, 3.81, 20.63], [-4.95, 4.76, 22.29], [-3.3, 3.81, 23.96], [-4.96, 4.78, 27.23], [-3.31, 3.83, 28.89], [-4.94, 4.78, 30.57], [-14.84, 0.95, 7.45], [-16.49, 1.9, 9.11], [-14.84, 0.95, 10.77], [-0.0, 1.9, 14.08], [-14.85, 0.95, 15.75], [-0.0, 1.9, 17.42], [-14.85, 0.95, 20.63], [-0.0, 1.9, 22.29], [-14.85, 0.95, 23.96], [-16.49, 1.92, 27.23], [-14.87, 0.97, 28.93], [-0.05, 1.95, 30.53], [-16.49, 3.8, 7.45], [-1.65, 4.76, 9.11], [-16.49, 3.8, 10.77], [-1.65, 4.76, 14.08], [-0.0, 3.81, 15.75], [-1.65, 4.76, 17.42], [-0.0, 3.81, 20.63], [-1.65, 4.76, 22.29], [-0.0, 3.81, 23.96], [-1.66, 4.78, 27.21], [-0.02, 3.84, 28.88], [-1.67, 4.79, 30.55], [-11.76, 0.53, 56.55], [-1.62, 1.79, 56.12], [-11.91, 4.89, 54.54], [-11.96, 2.04, 54.6], [-1.65, 3.46, 54.51], [-13.89, 3.47, 54.6], [-16.07, 0.62, 52.67], [-14.02, 2.03, 52.65], [-1.65, 1.96, 52.6], [-11.98, 0.64, 52.59], [-16.07, 4.9, 50.69], [-16.07, 2.05, 50.68], [-14.07, 3.46, 50.68], [-1.57, 3.47, 50.68], [-3.69, 0.63, 48.77], [-1.63, 2.0, 48.73], [-14.0, 2.0, 48.73], [-16.06, 0.63, 48.69], [-3.7, 4.9, 46.78], [-3.7, 2.05, 46.78], [-1.7, 3.46, 46.78], [-13.95, 3.47, 46.78], [-16.07, 0.63, 44.86], [-14.0, 2.0, 44.83], [-1.63, 2.0, 44.82], [-3.69, 0.63, 44.79], [-16.07, 4.9, 42.87], [-16.07, 2.05, 42.87], [-14.07, 3.46, 42.87], [-1.57, 3.47, 42.87], [-3.69, 0.63, 40.96], [-1.63, 2.0, 40.92], [-14.0, 2.0, 40.92], [-16.06, 0.63, 40.88], [-3.7, 4.9, 38.97], [-3.7, 2.05, 38.97], [-1.7, 3.46, 38.97], [-13.95, 3.47, 38.97], [-16.0, 0.61, 37.12], [-13.96, 1.99, 37.0], [-1.57, 1.99, 37.04], [-3.67, 0.63, 36.98], [-15.96, 4.78, 35.23], [-16.03, 1.95, 35.07], [-13.97, 3.32, 34.91], [-1.46, 3.39, 35.08], [-14.25, 1.93, 32.97], [-16.05, 0.38, 33.23], [-3.51, 0.53, 56.55], [-9.87, 1.79, 56.12], [-3.66, 4.89, 54.54], [-3.71, 2.04, 54.6], [-9.89, 3.46, 54.51], [-5.65, 3.47, 54.6], [-7.82, 0.62, 52.67], [-5.77, 2.03, 52.65], [-9.9, 1.96, 52.6], [-3.73, 0.64, 52.59], [-7.82, 4.9, 50.69], [-7.82, 2.05, 50.68], [-5.82, 3.46, 50.68], [-9.82, 3.47, 50.68], [-11.94, 0.63, 48.77], [-9.88, 2.0, 48.73], [-5.75, 2.0, 48.73], [-7.81, 0.63, 48.69], [-11.95, 4.9, 46.78], [-11.95, 2.05, 46.78], [-9.95, 3.46, 46.78], [-5.7, 3.47, 46.78], [-7.82, 0.63, 44.86], [-5.76, 2.0, 44.83], [-9.88, 2.0, 44.82], [-11.94, 0.63, 44.79], [-7.82, 4.9, 42.87], [-7.82, 2.05, 42.87], [-5.82, 3.46, 42.87], [-9.82, 3.47, 42.87], [-11.94, 0.63, 40.96], [-9.88, 2.0, 40.92], [-5.75, 2.0, 40.92], [-7.81, 0.63, 40.88], [-11.95, 4.9, 38.97], [-11.95, 2.05, 38.97], [-9.95, 3.46, 38.97], [-5.7, 3.47, 38.97], [-7.76, 0.61, 37.2], [-5.72, 2.02, 36.96], [-9.86, 1.91, 37.14], [-11.93, 0.6, 36.99], [-7.86, 4.82, 35.27], [-7.97, 1.99, 35.18], [-5.91, 3.34, 34.82], [-9.87, 3.45, 35.28], [-6.6, 2.05, 32.91], [-8.32, 0.48, 33.36]], "relaxed_positions_A": [[-11.54, 0.95, 7.45], [-13.19, 1.9, 9.11], [-11.54, 0.95, 10.77], [-13.2, 1.9, 14.08], [-11.55, 0.95, 15.75], [-13.2, 1.9, 17.42], [-11.55, 0.95, 20.63], [-13.2, 1.9, 22.29], [-11.55, 0.95, 23.96], [-13.19, 1.91, 27.29], [-11.57, 0.95, 28.97], [-13.27, 1.91, 30.65], [-13.19, 3.8, 7.45], [-14.84, 4.76, 9.11], [-13.19, 3.8, 10.77], [-14.85, 4.76, 14.08], [-13.2, 3.81, 15.75], [-14.85, 4.76, 17.42], [-13.2, 3.81, 20.63], [-14.85, 4.76, 22.29], [-13.2, 3.81, 23.96], [-14.83, 4.78, 27.23], [-13.21, 3.82, 28.94], [-14.88, 4.76, 30.55], [-8.24, 0.95, 7.45], [-9.89, 1.9, 9.11], [-8.24, 0.95, 10.77], [-9.9, 1.9, 14.08], [-8.25, 0.95, 15.75], [-9.9, 1.9, 17.42], [-8.25, 0.95, 20.63], [-9.9, 1.9, 22.29], [-8.25, 0.95, 23.96], [-9.93, 1.9, 27.28], [-8.27, 0.95, 28.93], [-9.9, 1.92, 30.61], [-9.89, 3.8, 7.45], [-11.54, 4.76, 9.11], [-9.89, 3.8, 10.77], [-11.55, 4.76, 14.08], [-9.9, 3.81, 15.75], [-11.55, 4.76, 17.42], [-9.9, 3.81, 20.63], [-11.55, 4.76, 22.29], [-9.9, 3.81, 23.96], [-11.56, 4.78, 27.28], [-9.92, 3.81, 28.93], [-11.56, 4.75, 30.63], [-4.94, 0.95, 7.45], [-6.59, 1.9, 9.11], [-4.95, 0.95, 10.77], [-6.6, 1.9, 14.08], [-4.95, 0.95, 15.75], [-6.6, 1.9, 17.42], [-4.95, 0.95, 20.63], [-6.6, 1.9, 22.29], [-4.95, 0.95, 23.96], [-6.63, 1.91, 27.25], [-4.94, 0.96, 28.88], [-6.56, 1.94, 30.54], [-6.59, 3.8, 7.45], [-8.24, 4.76, 9.11], [-6.59, 3.8, 10.77], [-8.25, 4.76, 14.08], [-6.6, 3.81, 15.75], [-8.25, 4.76, 17.42], [-6.6, 3.81, 20.63], [-8.25, 4.76, 22.29], [-6.6, 3.81, 23.96], [-8.28, 4.77, 27.24], [-6.59, 3.84, 28.88], [-8.24, 4.74, 30.55], [-1.64, 0.95, 7.45], [-3.3, 1.9, 9.11], [-1.65, 0.95, 10.77], [-3.3, 1.9, 14.08], [-1.65, 0.95, 15.75], [-3.3, 1.9, 17.42], [-1.65, 0.95, 20.63], [-3.3, 1.9, 22.29], [-1.65, 0.95, 23.96], [-3.31, 1.92, 27.19], [-1.67, 0.97, 28.86], [-3.3, 1.92, 30.54], [-3.29, 3.8, 7.45], [-4.95, 4.76, 9.11], [-3.3, 3.8, 10.77], [-4.95, 4.76, 14.08], [-3.3, 3.81, 15.75], [-4.95, 4.76, 17.42], [-3.3, 3.81, 20.63], [-4.95, 4.76, 22.29], [-3.3, 3.81, 23.96], [-4.96, 4.78, 27.2], [-3.31, 3.82, 28.86], [-4.94, 4.77, 30.55], [-14.84, 0.95, 7.45], [-16.49, 1.9, 9.11], [-14.84, 0.95, 10.77], [0.0, 1.9, 14.08], [-14.85, 0.95, 15.75], [0.0, 1.9, 17.42], [-14.85, 0.95, 20.63], [0.0, 1.9, 22.29], [-14.85, 0.95, 23.96], [-16.5, 1.92, 27.2], [-14.88, 0.96, 28.91], [-0.05, 1.95, 30.51], [-16.49, 3.8, 7.45], [-1.65, 4.76, 9.11], [-16.49, 3.8, 10.77], [-1.65, 4.76, 14.08], [0.0, 3.81, 15.75], [-1.65, 4.76, 17.42], [0.0, 3.81, 20.63], [-1.65, 4.76, 22.29], [0.0, 3.81, 23.96], [-1.66, 4.78, 27.19], [-0.02, 3.84, 28.85], [-1.67, 4.78, 30.53], [-11.76, 0.51, 56.57], [-1.63, 1.77, 56.13], [-11.92, 4.87, 54.55], [-11.97, 2.02, 54.61], [-1.65, 3.45, 54.52], [-13.9, 3.45, 54.61], [-16.08, 0.61, 52.68], [-14.03, 2.02, 52.66], [-1.66, 1.94, 52.61], [-11.98, 0.62, 52.6], [-16.08, 4.89, 50.7], [-16.08, 2.03, 50.69], [-14.08, 3.44, 50.69], [-1.58, 3.45, 50.69], [-3.7, 0.61, 48.78], [-1.64, 1.98, 48.74], [-14.01, 1.98, 48.74], [-16.07, 0.61, 48.7], [-3.71, 4.89, 46.79], [-3.7, 2.03, 46.79], [-1.7, 3.44, 46.79], [-13.95, 3.45, 46.79], [-16.07, 0.61, 44.88], [-14.01, 1.98, 44.84], [-1.64, 1.98, 44.83], [-3.7, 0.61, 44.8], [-16.08, 4.89, 42.89], [-16.08, 2.03, 42.88], [-14.08, 3.44, 42.88], [-1.58, 3.45, 42.88], [-3.7, 0.61, 40.97], [-1.64, 1.98, 40.93], [-14.01, 1.98, 40.93], [-16.07, 0.61, 40.89], [-3.71, 4.89, 38.98], [-3.7, 2.03, 38.98], [-1.7, 3.44, 38.98], [-13.95, 3.45, 38.98], [-16.01, 0.6, 37.13], [-13.97, 1.97, 37.0], [-1.59, 1.98, 37.04], [-3.68, 0.62, 36.98], [-15.97, 4.79, 35.23], [-16.04, 1.96, 35.09], [-13.97, 3.33, 34.94], [-1.47, 3.4, 35.09], [-14.22, 1.93, 33.0], [-16.03, 0.41, 33.23], [-3.52, 0.51, 56.57], [-9.88, 1.77, 56.13], [-3.67, 4.87, 54.55], [-3.72, 2.02, 54.61], [-9.9, 3.45, 54.52], [-5.65, 3.45, 54.61], [-7.83, 0.61, 52.68], [-5.78, 2.02, 52.66], [-9.91, 1.94, 52.61], [-3.74, 0.62, 52.6], [-7.83, 4.89, 50.7], [-7.83, 2.03, 50.69], [-5.83, 3.44, 50.69], [-9.83, 3.45, 50.69], [-11.95, 0.61, 48.78], [-9.89, 1.98, 48.74], [-5.76, 1.98, 48.74], [-7.82, 0.61, 48.7], [-11.95, 4.89, 46.79], [-11.95, 2.03, 46.79], [-9.95, 3.44, 46.79], [-5.71, 3.45, 46.79], [-7.82, 0.61, 44.88], [-5.76, 1.98, 44.84], [-9.88, 1.98, 44.83], [-11.95, 0.61, 44.8], [-7.83, 4.89, 42.89], [-7.83, 2.03, 42.88], [-5.83, 3.44, 42.88], [-9.83, 3.45, 42.88], [-11.95, 0.61, 40.97], [-9.89, 1.98, 40.93], [-5.76, 1.98, 40.93], [-7.82, 0.61, 40.89], [-11.95, 4.89, 38.98], [-11.95, 2.03, 38.98], [-9.95, 3.44, 38.98], [-5.71, 3.45, 38.98], [-7.77, 0.61, 37.2], [-5.73, 2.0, 36.96], [-9.88, 1.93, 37.13], [-11.93, 0.58, 37.0], [-7.87, 4.83, 35.27], [-7.96, 2.0, 35.19], [-5.9, 3.34, 34.83], [-9.87, 3.46, 35.26], [-6.56, 2.04, 32.91], [-8.29, 0.49, 33.35]], "largest_force_eV_per_A": 0.027}, "notes_on_the_results": {"warnings": ["Cu₃NbSe₄'s bare levels, and so the dipole, are those of its partly filled plane, and may be far from a real surface's. So may the line-up, where the crystals hardly bond."]}, "run_times": ["structure search with the learned potential PET-MAD and D3 (216 atoms): 300 s on 16 vCPUs (AMD EPYC).", "r²SCAN+rVV10 potentials and edges of a bulk crystal in our DFT code, 2 runs (6 to 8 atoms): 6 s each on 16 vCPUs (AMD EPYC).", "HSE06 band edges of a bulk crystal in our DFT code, 2 runs (6 to 8 atoms): 15 to 23 s each on 16 vCPUs (AMD EPYC).", "r²SCAN+rVV10 relaxation of a slab in our DFT code (216 atoms): 918 s on 60 vCPUs (AMD EPYC).", "r²SCAN+rVV10 single point of a slab in our DFT code (216 atoms): 382 s on 60 vCPUs (AMD EPYC).", "r²SCAN+rVV10 relaxation of a slab in our DFT code, 2 runs (96 to 120 atoms): 223 to 255 s each on 16 vCPUs (AMD EPYC).", "r²SCAN+rVV10 single point of a slab in our DFT code, 2 runs (96 to 120 atoms): 109 to 137 s each on 16 vCPUs (AMD EPYC)."]}